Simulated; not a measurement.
{"reaction": "Rh(CH2CHCH2)(CO)2 + GeH4 → RhH(CO)2 + GeH3CH2CHCH2", "what": "Exchange of ligands in the gas: CH2CHCH2 on Rh changes places with H on the Ge of GeH4.", "abbreviations": {"CH2CHCH2": "allyl"}, "about": "One reaction of two uncharged molecules in the gas. The first is a precursor for atomic layer or chemical vapour deposition, a fragment of one or the product of its earlier exchanges, and the other a co-reactant, etchant, by-product or radical that it may meet. Such reactions run where doses overlap, and are only analogues of those on a surface. The reaction was listed by rule, so the same pair may react faster in another way, and its molecules may never have been made. Each is taken as a monomer, though some, such as BH3 and many of Al's, dimerise. Formulas show which atoms are joined, and no multiple bonds.", "method": {"program": "PySCF 2.15.1, in Gaussian basis sets with density fitting. Elements beyond Kr have scalar-relativistic core potentials, and lighter ones no relativity.", "search": "The learned potential OrbMol-v2 searched each molecule's shapes, conformers and spins. It sought the path from random guesses with the bonds half made, and by drawing the free molecules together, and followed each saddle down on both sides. Isomers of one complex are taken to interconvert freely.", "structures": "The lowest few forms of each molecule and the lowest path's saddles were relaxed in ωB97X-D3(BJ), in def2-TZVP with def2-SVP on C and H. So were that path's intermediates, and the reactants' complex and the deepest one where the potential binds them by over 34 kJ/mol, in one whole spin. That functional also gave the harmonic vibrations (by finite differences), the dipoles, the Mayer bond orders and the Hirshfeld charges, whose free atoms are spherical, spin-restricted Hartree–Fock ones.", "energies": "Single points on those structures in def2-TZVPD, with no counterpoise correction. ωB97M-V is the main method, and each molecule has the spin that is lowest in it. Open shells are unrestricted, and so is a singlet saddle, pair's complex or molecule with a partly filled d shell, where ωB97X-D3(BJ) finds that lower. Those states were tested for stability only in that functional, from which the others start. The d⁰ molecules of Cr, Ru and Os were tested too, unless a doubt says otherwise, but are taken as open shells only where all four functionals prefer that by 8 kJ/mol or more, since exact exchange favours it. Other singlet molecules are restricted and untested. r²SCAN has no exact exchange, and usually puts barriers too low. Spin–orbit coupling is left out, but for the levels of free O, OH and halogen atoms, which are from separate first-order PBE0 runs in our DFT code.", "CCSD(T)": "On restricted Hartree–Fock orbitals with a frozen core, in def2-TZVPP, plus MP2's change on going to def2-QZVPP. It isn't extrapolated to a complete basis. Transition metals' outer s and p shells, and the d shells of Ga to Br and In to I, are correlated in these valence bases with no counterpoise correction, which overbinds their saddles and complexes (by up to 26 kJ/mol, or 39%, in a few tests in MP2).", "thermal_terms": "Ideal gases at 1 bar, of rigid rotors with unscaled harmonic vibrations, each in one conformer. The entropy of modes under about 100 cm⁻¹ is damped by Grimme's formula. All the methods share these terms.", "rates": "Transition-state theory from the free reactants over each saddle, with Eckart's tunnelling. That is in series with their meeting, as hard spheres 5 Å across, and with the products' parting, by detailed balance with such a meeting (or for a single product, with its falling apart at kT/h). They're forward rates, in the limit of high pressure, with any complex in a steady state. An error of 10 kJ/mol changes one eightfold at 300 °C. The shared entropies' error can be tenfold too, and isn't in the spread."}, "known_errors": ["Against measurements on small molecules, ωB97M-V missed three of our five marks. Its reaction enthalpies are off by 7 kJ/mol on average (8%) in 27 cases with no transition metal, which passed, and by 20 (24%) in 14 with one, which missed. Its 16 rates of abstraction are off threefold on average, which passed. Its 12 other rates are off twentyfold, and their changes between like cases by 106%, which missed. The worst are its only two of transition metals: Ti(NMe2)4 with NH3 is ten million times too slow, for no known reason, and Fe(CO)4 with H2, which changes spin, 20,000 times too fast. Its 20 activation energies are off by 7 kJ/mol (42%), which missed. In that order CCSD(T), which lacks that Ti case, is off by 6%, 16%, elevenfold, eightfold and 21%. Four more cases have no calculated rate. Nearly all the rates are of silanes and germanes, and none is of Mo, W, Ru, Rh or Ir, nor of an exchange between centres, a silylation, an addition to an oxo or a transfer of O.", "In 47 random cases with a rate, most of them small, a separate search from other random starts gave one over ten times higher in 1 (2%), by 300,000 times, and over ten times lower in 2.", "DFT refines only the potential's lowest saddle for a stage, unless that fails. "], "molecules": {"Rh(CH2CHCH2)(CO)2": {"spin": "singlet", "reacting_bonds": ["Rh–C 2.17 Å, order 0.55; summed over that group's 3 donor atoms, 1.51"], "charges_e": ["Rh +0.16"], "dipole_D": 2.03, "symmetry_number": 1}, "GeH4": {"spin": "singlet", "reacting_bonds": ["Ge–H 1.53 Å, order 0.96"], "charges_e": ["Ge +0.24"], "dipole_D": 0.0, "symmetry_number": 12}, "RhH(CO)2": {"spin": "singlet", "reacting_bonds": ["Rh–H 1.52 Å, order 0.92"], "charges_e": ["Rh +0.08"], "dipole_D": 1.56, "symmetry_number": 1}, "GeH3CH2CHCH2": {"spin": "singlet", "reacting_bonds": ["Ge–C 1.96 Å, order 0.98"], "charges_e": ["Ge +0.28"], "dipole_D": 0.48, "symmetry_number": 1}}, "reaction_enthalpy_at_298_K_kJ_mol": {"ωB97M-V": 123.4, "PW6B95-D3(BJ)": 127.2, "PBE0-D3(BJ)": 127.8, "r²SCAN-D4": 141.5, "CCSD(T)": 132.9, "range": "18.1 kJ/mol, 14% of their mean size", "signs": "agree"}, "of_which_zero_point_kJ_mol": -2.2, "reaction_entropy_at_298_K_J_mol_K": 62.7, "ωB97M-V_reaction_free_energy_at_1_bar_kJ_mol": {"100 °C": 99.9, "200 °C": 93.5, "300 °C": 87.1, "400 °C": 80.7}, "paths": [{"whole_spin": "singlet", "tries": 128, "path": "The lowest found. A lower one may exist.", "stages": [{"saddle_between": "the reactants' complex and an intermediate that of the reacting bonds has only the old Rh–C and the new Rh–H, by descents in DFT", "imaginary_mode_cm-1": "89i", "enthalpy_over_the_free_reactants_at_298_K_kJ_mol": {"ωB97M-V": 7.9, "PW6B95-D3(BJ)": 16.3, "PBE0-D3(BJ)": 3.6, "r²SCAN-D4": 1.3, "CCSD(T)": 0.1, "range": "16.2 kJ/mol, of values near zero", "signs": "too near zero to tell"}, "of_which_zero_point_kJ_mol": 5.8, "entropy_at_298_K_J_mol_K": -150.2, "parting": ["Rh–C 2.15 Å, order 0.48; summed over that group's 3 donor atoms, 1.78", "Ge–H 1.71 Å, order 0.53"], "forming": ["Rh–H 1.72 Å, order 0.43", "Ge–C 3.48 Å, order 0.03"], "other_bonds_between_the_two": ["Rh–Ge 2.59 Å, order 0.48"], "charge_on_the_first_reactants_atoms_e": 0.07, "structure_Å": "Rh 0.00 0.00 0.00; C 0.71 -1.33 1.67; H 1.56 -0.79 2.11; H -0.02 -1.72 2.38; C 0.84 -1.94 0.41; H 0.18 -2.76 0.11; C 1.65 -1.26 -0.56; H 1.69 -1.67 -1.58; H 2.58 -0.78 -0.23; C -0.85 -0.18 -1.72; O -1.33 -0.28 -2.75; C -1.53 0.69 0.93; O -2.43 1.10 1.49; Ge 1.20 2.19 -0.71; H 2.32 2.99 -0.02; H 0.03 3.16 -0.92; H 1.77 1.73 -2.06; H 1.09 1.16 0.65"}, {"saddle_between": "an intermediate that of the reacting bonds has only the old Rh–C and the new Rh–H and the products' complex, by descents in DFT", "imaginary_mode_cm-1": "186i", "enthalpy_over_the_free_reactants_at_298_K_kJ_mol": {"ωB97M-V": 62.7, "PW6B95-D3(BJ)": 67.4, "PBE0-D3(BJ)": 57.3, "r²SCAN-D4": 55.3, "CCSD(T)": 58.5, "range": "12.1 kJ/mol, 20% of their mean size", "signs": "agree"}, "of_which_zero_point_kJ_mol": 8.1, "entropy_at_298_K_J_mol_K": -155.2, "parting": ["Rh–C 2.21 Å, order 0.35; summed over that group's 3 donor atoms, 1.09", "Ge–H 3.07 Å, order 0.00"], "forming": ["Rh–H 1.59 Å, order 0.80", "Ge–C 2.17 Å, order 0.71"], "other_bonds_between_the_two": ["Rh–Ge 2.63 Å, order 0.40"], "charge_on_the_first_reactants_atoms_e": 0.09, "structure_Å": "Rh 0.00 0.00 0.00; C 1.18 -1.45 1.59; H 2.20 -1.07 1.69; H 0.95 -2.16 2.40; C 0.86 -2.01 0.27; H 0.09 -2.78 0.23; C 1.45 -1.61 -0.91; H 1.13 -2.07 -1.85; H 2.39 -1.06 -0.93; C -0.53 1.72 -0.45; O -0.84 2.79 -0.73; C -1.78 -0.81 -0.15; O -2.83 -1.23 -0.25; Ge 0.01 0.07 2.63; H -1.28 -0.65 3.06; H 1.39 0.77 -0.03; H -0.27 1.57 2.50; H 1.01 -0.02 3.80"}], "lowest_complexes_found": [{"what": "an intermediate that of the reacting bonds has only the old Rh–C and the new Rh–H", "enthalpy_over_the_free_reactants_at_298_K_kJ_mol": {"ωB97M-V": -21.7, "PW6B95-D3(BJ)": -8.8, "PBE0-D3(BJ)": -21.2, "r²SCAN-D4": -25.3, "range": "16.5 kJ/mol, 86% of their mean size", "signs": "agree"}, "entropy_at_298_K_J_mol_K": -144.0, "parting": ["Rh–C 2.16 Å, order 0.62; summed over that group's 3 donor atoms, 1.55", "Ge–H 2.45 Å, order 0.08"], "forming": ["Rh–H 1.58 Å, order 0.80", "Ge–C 3.28 Å, order 0.07"], "other_bonds_between_the_two": ["Rh–Ge 2.42 Å, order 0.80"], "charge_on_the_first_reactants_atoms_e": 0.2}]}], "rates": {"°C": [100, 200, 300, 400], "log10_rate_constant_cm3_per_molecule_and_s": {"ωB97M-V": [-23.8, -21.3, -20.0, -19.0], "PW6B95-D3(BJ)": [-24.3, -21.9, -20.4, -19.4], "PBE0-D3(BJ)": [-24.2, -20.9, -19.5, -18.6], "r²SCAN-D4": [-26.1, -21.9, -19.5, -18.5], "CCSD(T)": [-24.9, -21.2, -19.6, -18.7], "range": [2.3, 1.0, 0.9, 0.9]}, "ωB97M-V_log10_chance_per_collision": [-14.2, -11.9, -10.6, -9.6], "ωB97M-V_limited_at_300_°C_by": "a saddle", "ωB97M-V_tunnelling_factor_at_the_highest_saddle": [1.0, 1.0, 1.0, 1.0]}, "run_times": ["search over shapes, conformers and spins, with the learned potential OrbMol-v2, 4 runs (5 to 13 atoms): 10 to 55 s each on 4 vCPUs (AMD EPYC, Intel Xeon).", "ωB97X-D3(BJ) relaxations and vibrations, and single points in four functionals, in PySCF (13 atoms): 844 s on 8 vCPUs (Intel Xeon).", "ωB97X-D3(BJ) relaxations and vibrations, and single points in four functionals, in PySCF, 2 runs (5 to 12 atoms): 24 to 254 s each on 4 vCPUs (AMD EPYC).", "ωB97X-D3(BJ) relaxations and vibrations, and single points in four functionals, in PySCF (6 atoms): 927 s on 16 vCPUs (AMD EPYC).", "search for a reaction's path, with the learned potential OrbMol-v2, 2 runs (18 atoms): 644 to 677 s each on 16 vCPUs (AMD EPYC).", "ωB97X-D3(BJ) saddle search and vibrations, and single points in four functionals, in PySCF, 2 runs (18 atoms): 4,182 to 5,254 s each on 8 vCPUs (AMD EPYC, Intel Xeon).", "ωB97X-D3(BJ) relaxation of a complex, its vibrations, and single points in four functionals, in PySCF (18 atoms): 1,864 s on 8 vCPUs (AMD EPYC).", "CCSD(T) in a triple-zeta basis, and MP2 in that and a quadruple-zeta one, in PySCF, 2 runs (18 atoms): 7,755 to 9,286 s each on 32 vCPUs (AMD EPYC, Intel Xeon).", "CCSD(T) in a triple-zeta basis, and MP2 in that and a quadruple-zeta one, in PySCF (13 atoms): 2,794 s on 16 vCPUs (AMD EPYC).", "CCSD(T) in a triple-zeta basis, and MP2 in that and a quadruple-zeta one, in PySCF (5 atoms): 44 s on 4 vCPUs (AMD EPYC).", "CCSD(T) in a triple-zeta basis, and MP2 in that and a quadruple-zeta one, in PySCF, 2 runs (6 to 12 atoms): 528 to 552 s each on 8 vCPUs (AMD EPYC)."]}